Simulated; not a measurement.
{"material": "P4₂/mnm MoO₂(100) on Amm2 BaTiO₃(100)", "family": "metals on semiconductors and insulators", "design": {"substrate": "BaTiO3 Amm2", "film": "MoO2 P4_2/mnm", "fit": 1}, "method": "One abrupt interface between two stoichiometric slabs in vacuum, at 0 K, with the film strained to the substrate. Indices are on the axes of each space group's standard setting. Each crystal was relaxed beforehand in r²SCAN+rVV10 in VASP. The learned potential PET-MAD ranked its faces and endings, and with D3 chose the arrangement, and but for magnetic metals and some other magnets set the film's thinning and inner displacements and each slab's far face, which DFT holds as they are. r²SCAN+rVV10 in our DFT code (PAW, 480 eV, dipole correction) relaxed up to 6 Å on each side of the interface, and the same atoms of each slab alone, for up to three pairs of endings. The values are those of the pair with the highest work of separation less the cost of its two cuts, which is the potential's less what the bare slabs gain in DFT. Band edges are those of the unstrained bulk crystals in HSE06, plus any spin–orbit shift from r²SCAN in VASP, lined up by the atoms' potentials in each slab's middle, and followed to the interface along any field there.", "check_against_measurements": {"summary": "The barriers were compared with published measurements on 249 pairs, whatever face was measured and with a pair's two barriers related by its measured gap, and were 0.45 eV off for electrons and 0.53 for holes (root mean square), with the largest misses on wide gaps. Their differences between two substrates under one metal beat predicting none, though for electrons only narrowly without the gaps of over 5 eV, but those between two metals on one substrate didn't: they were 0.44 eV off against 0.38, though 70% of those measured at 0.2 eV or more had the right sign. The works were compared with those of 62 pairs, mostly from liquid drops on ceramics or glass and then raised by 28% (the median by which the solid metals' calculated surface energies exceed their liquids' measured surface tensions), and were 0.76 J/m² too high on average, most of all on nitrides, SiC and diamond, and their differences were worse than predicting none (1.04 against 0.54 J/m²). The dipole is unchecked. Where two metals' barriers were calculated to differ by 0.65 eV or more, the measured difference was typically a third of that, so a ranking of metals is the calculation's, and may not hold in real contacts. The 25 electron barriers that were calculated at 0.6 eV or less, with 1.5 eV or more for holes, were 0.5 eV too low on average. About a fifth of the library was added after this comparison: most of its magnets, ordered alloys and semimetals, every crystal of over 24 atoms, and those with Pr, Nd or a noble gas. Eleven electron barriers with those metals, seven of them Cr's, were then 0.77 eV off, or 0.43 without Cr on BN, which was 2.2 eV too low. Three more were stopped unfinished.", "properties": {"electron barrier": {"bar": "missed, with an error in a change of substrate of 0.63 eV, against a bar of 0.40 and 1.31 for predicting no change", "least_change_taken_as_resolved": "0.65 eV"}, "hole barrier": {"bar": "missed, with an error in a change of substrate of 0.80 eV, against a bar of 0.40 and 1.71 for predicting no change", "least_change_taken_as_resolved": "0.8 eV"}}, "failed": {"a barrier's change between two metals on one substrate": "an error of 0.44 eV, against a bar of 0.40 and 0.38 for predicting no change", "work of separation": "an error in a change of 1.04 J/m², against a bar of 0.45 and 0.54 for predicting no change"}}, "known_limit": "Against measurements of liquid metals on crystals with a gap, this method's works of separation did worse than predicting no change. They are those of ideal, clean faces, and can be many times the measured ones, above all on diamond, SiC and nitrides.", "warnings": ["MoO₂ is taken to have no magnetic order, and so has no spin here, whether or not r²SCAN would give it a moment.", "Nothing tests how far the two crystals would react in time, or whether this interface could be grown. Other faces, endings or oxygen contents can give very different values."], "caution": "Some of these results are doubtful; see the notes after them.", "substrate": {"formula": "BaTiO3", "space_group": "Amm2", "lattice_lengths_A": [3.972, 5.668, 5.683], "face": "(100)", "cells_in_the_ending": 1, "outer_planes_before_relaxing": "BaO, TiO₂ at 2.0 Å", "on_the_relaxed_bare_face": "each element's outermost atom lies at a depth of 0.0 Å for O, 0.1 Å for Ba and 1.9 Å for Ti", "hse06_gap_eV": 3.52, "r2scan_rvv10_gap_without_spin_orbit_coupling_eV": 2.44, "spin_orbit_coupling_included": true, "bare_ionisation_energy_eV": 3.91, "bare_electron_affinity_eV": 0.39}, "film": {"formula": "MoO2", "space_group": "P4_2/mnm", "lattice_lengths_A": [4.912, 4.912, 2.706], "face": "(100)", "cells_in_the_ending": 1, "outer_planes_before_relaxing": "O, Mo at 1.1 Å, O at 2.1 Å, O at 2.5 Å", "on_the_relaxed_bare_face": "each element's outermost atom lies at a depth of 0.0 Å for O and 1.3 Å for Mo", "note": "The lattice lengths are the unstrained crystal's, and the bare levels the strained film's.", "bare_work_function_eV": 6.18}, "fit": "6 cells of MoO₂(100) on 5 of BaTiO₃(100), with [01-1] along [010], in 80.5 Å² and 215 atoms; the film is strained by +2.7% and −1.6% in the plane and −0.4% along its normal", "values": {"electron_barrier_eV": 2.83, "hole_barrier_eV": 0.68, "work_of_separation_J_per_m2": 0.55, "shortest_distance_across_A": 2.82, "interface_dipole_eV": 2.95}, "standard_errors": {"electron_barrier_eV": 0.2, "hole_barrier_eV": 0.2, "interface_dipole_eV": 0.2}, "definitions": {"electron_barrier_eV": "The substrate's conduction edge less the Fermi level.", "hole_barrier_eV": "The Fermi level less the substrate's valence edge.", "work_of_separation_J_per_m2": "The energy to part the interface into two relaxed slabs, with the film still strained.", "shortest_distance_across_A": "The shortest distance between an atom of the substrate and one of the film.", "interface_dipole_eV": "How far joining raises the film's levels against the substrate's, from where a common vacuum level puts them.", "standard_errors": "Rough allowances for tied endings, a field in a slab, charge in r²SCAN's bands or a semimetal's gap on the k-mesh. They aren't statistical, and leave out the method's own error."}, "search": ["the learned potential PET-MAD, with D3's dispersion, relaxed 32 placings of 2 pairs of endings, and has a work of separation of 0.75 J/m² for this one", "BaTiO₃ ends, before relaxing and in one cell of its face, in BaO, TiO₂ at 2.0 Å", "MoO₂ ends, before relaxing and in one cell of its face, in O, Mo at 1.1 Å, O at 2.1 Å, O at 2.5 Å"], "other_endings": ["in the same DFT with BaTiO₃ ending in TiO₂, BaO at 2.0 Å, which ranks 0.08 J/m² behind: electron barrier 1.87 eV, hole barrier 1.64 eV, dipole +0.31 eV and work of separation 0.46 J/m², with a bare ionisation energy of 7.51 eV for BaTiO₃ and O–Ti nearest across (its joined cell's furthest atom, of O, moved 1.29 Å; less sure, for a rearranged joined cell)"], "bonding": "shortest distance across 2.82 Å (O–Ba, the film's atom first); contacts within 1.17 times their covalent radii and 0.7 Å of both atoms' shortest: O–Ba 6.2 per nm² at 2.82–3.23 Å", "structure": {"cell_A": [[-4.003, 4.013, 0.0], [-12.061, -8.027, 0.0], [0.0, 0.0, 46.08]], "symbols": "Ti O O Ba O Ti O O Ba O Ti O O Ba O Ti O O Ba O Ti O O Ba O Ti O O Ba O Ti O O Ba O Ti O O Ba O Ti O O Ba O Ti O O Ba O Ti O O Ba O Ti O O Ba O Ti O O Ba O Ti O O Ba O Ti O O Ba O Ti O O Ba O Ti O O Ba O Ti O O Ba O Ti O O Ba O Ti O O Ba O Ti O O Ba O Ti O O Ba O Ti O O Ba O Ti O O Ba O Ti O O Ba O O Mo O O Mo O O Mo O O Mo O O Mo O O Mo O O Mo O O Mo O O Mo O O Mo O O Mo O O Mo O O Mo O O Mo O O Mo O O Mo O O Mo O O Mo O O Mo O O Mo O O Mo O O Mo O O Mo O O Mo O O Mo O O Mo O O Mo O O Mo O O Mo O O Mo O", "substrate_atoms": 125, "positions_from_the_learned_potential_A": [[-10.09, -2.06, 6.74], [-9.95, -3.87, 6.62], [-11.89, -1.92, 6.62], [-12.04, -4.01, 8.54], [-9.98, -1.95, 8.62], [-10.1, -2.07, 10.62], [-9.98, -3.91, 10.61], [-11.94, -1.95, 10.61], [-12.05, -4.01, 12.59], [-9.98, -1.95, 12.59], [-10.08, -2.05, 14.57], [-10.0, -3.93, 14.57], [-11.96, -1.96, 14.57], [-12.05, -4.01, 16.56], [-9.98, -1.95, 16.56], [-10.08, -2.05, 18.54], [-10.0, -3.93, 18.54], [-11.96, -1.96, 18.54], [-12.04, -4.01, 20.55], [-9.99, -1.94, 20.46], [-10.09, -2.02, 22.6], [-10.01, -3.93, 22.55], [-11.99, -1.95, 22.52], [-12.05, -4.03, 24.56], [-10.02, -1.88, 24.42], [-6.08, -2.06, 6.74], [-5.94, -3.87, 6.62], [-7.88, -1.92, 6.62], [-8.03, -4.01, 8.54], [-5.96, -1.95, 8.62], [-6.09, -2.07, 10.62], [-5.97, -3.91, 10.61], [-7.93, -1.95, 10.61], [-8.03, -4.01, 12.59], [-5.97, -1.95, 12.59], [-6.07, -2.05, 14.57], [-5.98, -3.93, 14.57], [-7.95, -1.96, 14.57], [-8.03, -4.01, 16.56], [-5.97, -1.95, 16.56], [-6.07, -2.05, 18.54], [-5.98, -3.93, 18.54], [-7.95, -1.96, 18.54], [-8.04, -4.0, 20.54], [-5.97, -1.94, 20.46], [-6.08, -2.01, 22.58], [-6.0, -3.92, 22.53], [-7.98, -1.94, 22.53], [-8.06, -3.98, 24.49], [-5.98, -1.89, 24.4], [-6.07, 1.95, 6.74], [-5.93, 0.15, 6.62], [-3.87, -1.92, 6.62], [-8.02, 0.01, 8.54], [-5.95, 2.07, 8.62], [-6.08, 1.95, 10.62], [-5.96, 0.1, 10.61], [-3.92, -1.95, 10.61], [-8.02, 0.01, 12.59], [-5.96, 2.06, 12.59], [-6.06, 1.97, 14.57], [-5.97, 0.08, 14.57], [-3.94, -1.96, 14.57], [-8.02, 0.01, 16.56], [-5.96, 2.06, 16.56], [-6.06, 1.97, 18.54], [-5.97, 0.08, 18.54], [-3.94, -1.96, 18.54], [-8.03, 0.01, 20.54], [-5.95, 2.07, 20.46], [-6.04, 1.97, 22.58], [-5.98, 0.07, 22.49], [-3.94, -1.96, 22.54], [-8.07, 0.03, 24.51], [-5.92, 2.02, 24.4], [-2.06, 1.95, 6.74], [-1.91, 0.15, 6.62], [-3.86, 2.1, 6.62], [-4.01, 0.01, 8.54], [-14.0, -5.96, 8.62], [-2.06, 1.95, 10.62], [-1.95, 0.1, 10.61], [-3.91, 2.06, 10.61], [-4.01, 0.01, 12.59], [-14.01, -5.97, 12.59], [-2.04, 1.97, 14.57], [-1.96, 0.08, 14.57], [-3.93, 2.06, 14.57], [-4.01, 0.01, 16.56], [-14.01, -5.97, 16.56], [-2.04, 1.97, 18.54], [-1.96, 0.08, 18.54], [-3.93, 2.06, 18.54], [-4.0, 0.01, 20.53], [-13.99, -5.96, 20.46], [-2.01, 1.95, 22.6], [-1.95, 0.05, 22.52], [-3.92, 2.04, 22.53], [-4.0, -0.02, 24.48], [-13.98, -6.03, 24.43], [-10.11, -6.08, 6.74], [-13.96, -3.87, 6.62], [-11.9, -5.93, 6.62], [-12.05, -8.02, 8.54], [-9.99, -5.96, 8.62], [-10.11, -6.08, 10.62], [-14.0, -3.91, 10.61], [-11.95, -5.96, 10.61], [-12.06, -8.02, 12.59], [-9.99, -5.97, 12.59], [-10.09, -6.06, 14.57], [-14.01, -3.93, 14.57], [-11.97, -5.97, 14.57], [-12.06, -8.02, 16.56], [-9.99, -5.97, 16.56], [-10.09, -6.06, 18.54], [-14.01, -3.93, 18.54], [-11.97, -5.97, 18.54], [-16.05, -4.01, 20.54], [-9.99, -5.96, 20.47], [-10.08, -6.06, 22.61], [-14.01, -3.95, 22.56], [-11.98, -5.98, 22.54], [-3.97, 3.95, 24.54], [-9.98, -5.95, 24.44], [-0.65, -0.42, 39.46], [-15.32, -4.29, 38.15], [-13.69, -5.08, 37.3], [-11.7, -7.01, 36.88], [-13.31, -6.33, 35.74], [-12.24, -4.95, 34.76], [-0.86, 0.39, 34.4], [-15.31, -4.31, 33.33], [-13.67, -5.0, 32.28], [-11.69, -7.05, 31.95], [-13.19, -6.3, 30.91], [-12.31, -4.91, 29.75], [-0.84, 0.39, 29.37], [-15.22, -4.37, 28.55], [-14.0, -4.1, 27.05], [-3.32, -1.09, 39.46], [-1.94, -0.95, 38.15], [-4.31, 2.28, 37.3], [-2.32, 0.35, 36.88], [-3.92, 1.03, 35.74], [-2.86, 2.41, 34.76], [-3.54, -0.28, 34.4], [-1.93, -0.96, 33.33], [-4.36, 2.37, 32.28], [-2.35, 0.4, 31.85], [-4.07, 1.05, 30.92], [-2.82, 2.34, 29.83], [-3.61, -0.16, 29.36], [-2.05, -0.99, 28.47], [-4.48, 3.0, 27.26], [-6.0, -1.76, 39.46], [-4.62, -1.62, 38.15], [-6.98, 1.61, 37.3], [-4.99, -0.32, 36.88], [-6.6, 0.36, 35.74], [-5.53, 1.74, 34.76], [-6.22, -0.95, 34.4], [-4.6, -1.63, 33.33], [-6.96, 1.69, 32.28], [-4.97, -0.37, 31.95], [-6.47, 0.39, 30.91], [-5.59, 1.76, 29.73], [-6.18, -0.94, 29.35], [-4.5, -1.73, 28.56], [-3.31, -1.42, 27.06], [-8.68, -2.43, 39.46], [-7.29, -2.29, 38.15], [-5.66, -3.07, 37.3], [-7.67, -0.99, 36.88], [-9.28, -0.31, 35.74], [-8.21, 1.07, 34.76], [-8.89, -1.62, 34.4], [-7.28, -2.3, 33.33], [-5.71, -2.99, 32.29], [-7.7, -0.94, 31.84], [-9.43, -0.3, 30.93], [-8.15, 0.99, 29.84], [-8.98, -1.49, 29.33], [-7.39, -2.35, 28.48], [-5.81, -2.51, 27.35], [-11.36, -3.1, 39.46], [-9.97, -2.96, 38.15], [-8.34, -3.74, 37.3], [-10.35, -1.66, 36.88], [-7.95, -4.99, 35.74], [-6.89, -3.61, 34.76], [-11.57, -2.28, 34.4], [-9.96, -2.97, 33.33], [-8.32, -3.67, 32.28], [-10.33, -1.71, 31.94], [-7.83, -4.97, 30.92], [-6.95, -3.57, 29.78], [-11.55, -2.28, 29.35], [-9.86, -3.05, 28.55], [-8.6, -2.87, 27.08], [-14.03, -3.77, 39.46], [-12.65, -3.62, 38.15], [-11.01, -4.41, 37.3], [-13.03, -2.33, 36.88], [-10.63, -5.66, 35.74], [-9.56, -4.28, 34.76], [-14.25, -2.95, 34.4], [-12.64, -3.64, 33.33], [-11.07, -4.32, 32.29], [-13.07, -2.28, 31.85], [-10.79, -5.64, 30.93], [-9.52, -4.34, 29.84], [-10.33, -6.84, 29.36], [-12.76, -3.66, 28.47], [-11.2, -3.76, 27.29]], "relaxed_positions_A": [[-10.09, -2.06, 6.74], [-9.95, -3.87, 6.62], [-11.89, -1.92, 6.62], [-12.04, -4.01, 8.54], [-9.98, -1.95, 8.62], [-10.1, -2.07, 10.62], [-9.98, -3.91, 10.61], [-11.94, -1.95, 10.61], [-12.05, -4.01, 12.59], [-9.98, -1.95, 12.59], [-10.08, -2.05, 14.57], [-10.0, -3.93, 14.57], [-11.96, -1.96, 14.57], [-12.05, -4.01, 16.56], [-9.98, -1.95, 16.56], [-10.08, -2.05, 18.54], [-10.0, -3.93, 18.54], [-11.96, -1.96, 18.54], [-12.04, -4.0, 20.54], [-9.99, -1.95, 20.49], [-10.08, -2.02, 22.61], [-10.01, -3.93, 22.56], [-11.99, -1.95, 22.54], [-12.07, -4.03, 24.52], [-10.01, -1.89, 24.45], [-6.08, -2.06, 6.74], [-5.94, -3.87, 6.62], [-7.88, -1.92, 6.62], [-8.03, -4.01, 8.54], [-5.96, -1.95, 8.62], [-6.09, -2.07, 10.62], [-5.97, -3.91, 10.61], [-7.93, -1.95, 10.61], [-8.03, -4.01, 12.59], [-5.97, -1.95, 12.59], [-6.07, -2.05, 14.57], [-5.98, -3.93, 14.57], [-7.95, -1.96, 14.57], [-8.03, -4.01, 16.56], [-5.97, -1.95, 16.56], [-6.07, -2.05, 18.54], [-5.98, -3.93, 18.54], [-7.95, -1.96, 18.54], [-8.04, -4.0, 20.54], [-5.98, -1.95, 20.48], [-6.08, -2.01, 22.58], [-6.0, -3.92, 22.54], [-7.99, -1.94, 22.54], [-8.06, -3.97, 24.51], [-6.0, -1.89, 24.41], [-6.07, 1.95, 6.74], [-5.93, 0.15, 6.62], [-3.87, -1.92, 6.62], [-8.02, 0.01, 8.54], [-5.95, 2.07, 8.62], [-6.08, 1.95, 10.62], [-5.96, 0.1, 10.61], [-3.92, -1.95, 10.61], [-8.02, 0.01, 12.59], [-5.96, 2.06, 12.59], [-6.06, 1.97, 14.57], [-5.97, 0.08, 14.57], [-3.94, -1.96, 14.57], [-8.02, 0.01, 16.56], [-5.96, 2.06, 16.56], [-6.06, 1.97, 18.54], [-5.97, 0.08, 18.54], [-3.94, -1.96, 18.54], [-8.03, 0.02, 20.53], [-5.96, 2.06, 20.48], [-6.03, 1.97, 22.58], [-5.97, 0.06, 22.5], [-3.95, -1.96, 22.54], [-8.06, 0.06, 24.49], [-5.93, 2.01, 24.41], [-2.06, 1.95, 6.74], [-1.91, 0.15, 6.62], [-3.86, 2.1, 6.62], [-4.01, 0.01, 8.54], [-14.0, -5.96, 8.62], [-2.06, 1.95, 10.62], [-1.95, 0.1, 10.61], [-3.91, 2.06, 10.61], [-4.01, 0.01, 12.59], [-14.01, -5.97, 12.59], [-2.04, 1.97, 14.57], [-1.96, 0.08, 14.57], [-3.93, 2.06, 14.57], [-4.01, 0.01, 16.56], [-14.01, -5.97, 16.56], [-2.04, 1.97, 18.54], [-1.96, 0.08, 18.54], [-3.93, 2.06, 18.54], [-4.0, 0.01, 20.53], [-14.0, -5.97, 20.49], [-2.01, 1.95, 22.59], [-1.95, 0.04, 22.53], [-3.92, 2.03, 22.53], [-3.99, -0.02, 24.48], [-14.0, -6.03, 24.44], [-10.11, -6.08, 6.74], [-13.96, -3.87, 6.62], [-11.9, -5.93, 6.62], [-12.05, -8.02, 8.54], [-9.99, -5.96, 8.62], [-10.11, -6.08, 10.62], [-14.0, -3.91, 10.61], [-11.95, -5.96, 10.61], [-12.06, -8.02, 12.59], [-9.99, -5.97, 12.59], [-10.09, -6.06, 14.57], [-14.01, -3.93, 14.57], [-11.97, -5.97, 14.57], [-12.06, -8.02, 16.56], [-9.99, -5.97, 16.56], [-10.09, -6.06, 18.54], [-14.01, -3.93, 18.54], [-11.97, -5.97, 18.54], [-16.04, -4.01, 20.54], [-10.0, -5.96, 20.49], [-10.07, -6.05, 22.61], [-14.01, -3.95, 22.56], [-11.99, -5.98, 22.54], [-3.96, 3.96, 24.5], [-9.99, -5.96, 24.46], [-0.63, -0.5, 39.44], [-15.3, -4.37, 38.13], [-13.67, -5.16, 37.29], [-11.68, -7.08, 36.86], [-13.28, -6.4, 35.72], [-12.22, -5.03, 34.74], [-0.84, 0.32, 34.38], [-15.29, -4.38, 33.31], [-13.66, -5.08, 32.27], [-11.68, -7.14, 31.91], [-13.17, -6.33, 30.89], [-12.28, -4.89, 29.78], [-0.84, 0.5, 29.24], [-15.28, -4.41, 28.54], [-13.93, -4.25, 27.15], [-3.3, -1.17, 39.44], [-1.92, -1.02, 38.13], [-4.29, 2.2, 37.29], [-2.3, 0.27, 36.86], [-3.9, 0.95, 35.72], [-2.83, 2.33, 34.74], [-3.52, -0.35, 34.38], [-1.91, -1.04, 33.31], [-4.32, 2.27, 32.27], [-2.32, 0.32, 31.8], [-4.07, 0.97, 30.88], [-2.84, 2.31, 29.83], [-3.6, -0.17, 29.23], [-1.93, -0.97, 28.47], [-4.49, 3.09, 27.15], [-5.98, -1.84, 39.44], [-4.59, -1.69, 38.13], [-6.96, 1.53, 37.29], [-4.97, -0.39, 36.86], [-6.58, 0.29, 35.72], [-5.51, 1.66, 34.74], [-6.19, -1.02, 34.38], [-4.58, -1.71, 33.31], [-6.95, 1.6, 32.27], [-4.96, -0.46, 31.9], [-6.45, 0.36, 30.89], [-5.57, 1.8, 29.77], [-6.19, -0.81, 29.19], [-4.57, -1.76, 28.56], [-3.27, -1.58, 27.15], [-8.66, -2.51, 39.44], [-7.27, -2.36, 38.13], [-5.64, -3.15, 37.29], [-7.65, -1.06, 36.86], [-9.25, -0.38, 35.72], [-8.19, 0.99, 34.74], [-8.87, -1.69, 34.38], [-7.26, -2.38, 33.31], [-5.67, -3.09, 32.28], [-7.67, -1.03, 31.79], [-9.43, -0.38, 30.89], [-8.19, 0.97, 29.86], [-8.98, -1.49, 29.19], [-7.28, -2.33, 28.51], [-5.8, -2.46, 27.24], [-11.33, -3.18, 39.44], [-9.95, -3.03, 38.13], [-8.31, -3.82, 37.29], [-10.33, -1.73, 36.86], [-7.93, -5.07, 35.72], [-6.86, -3.69, 34.74], [-11.55, -2.36, 34.38], [-9.94, -3.05, 33.31], [-8.3, -3.75, 32.28], [-10.32, -1.8, 31.9], [-7.81, -5.0, 30.9], [-6.93, -3.53, 29.83], [-11.56, -2.15, 29.22], [-9.94, -3.08, 28.54], [-8.53, -3.03, 27.19], [-14.01, -3.84, 39.44], [-12.63, -3.7, 38.13], [-10.99, -4.49, 37.29], [-13.0, -2.4, 36.86], [-10.61, -5.73, 35.72], [-9.54, -4.36, 34.74], [-14.23, -3.03, 34.38], [-12.62, -3.72, 33.31], [-11.03, -4.42, 32.28], [-13.03, -2.36, 31.8], [-10.79, -5.72, 30.89], [-9.56, -4.36, 29.85], [-10.33, -6.86, 29.24], [-12.65, -3.64, 28.49], [-11.2, -3.65, 27.17]], "largest_force_eV_per_A": 0.063}, "notes_on_the_results": {"warnings": ["The Fermi level has reached r²SCAN's own valence band, whose carriers hold it back, so the barriers are less sure. The edges are read just behind the relaxed atoms."]}, "run_times": ["structure search with the learned potential PET-MAD and D3 (215 atoms): 755 s on 16 vCPUs (AMD EPYC).", "r²SCAN+rVV10 potentials and edges of a bulk crystal in our DFT code (5 atoms): 17 s on 16 vCPUs (Intel Xeon).", "HSE06 band edges of a bulk crystal in our DFT code (5 atoms): 19 s on 16 vCPUs (Intel Xeon).", "r²SCAN+rVV10 relaxation of a slab in our DFT code, 6 runs (90 to 215 atoms): 180 to 3,948 s each on 16 vCPUs (AMD EPYC, Intel Xeon).", "r²SCAN+rVV10 single point of a slab in our DFT code, 5 runs (90 to 215 atoms): 57 to 489 s each on 16 vCPUs (AMD EPYC, Intel Xeon)."]}